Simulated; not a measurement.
{"formula": "Sr3LaSb3", "space_group": "Cc", "property": "band gap", "method": {"name": "HSE06, without phonons or spin–orbit coupling, but for the values that name the coupling", "program": "dft", "known_error": "In our tests on 150 semiconductors to which it gave 1 to 4 eV, HSE06 missed the measured gap by 0.3 eV on average, and was up to about 1 eV too narrow in ionic ones."}, "notes": ["HSE06's band edges were sought on its k-mesh, at points where the ground state's bands lie at or near their edges, and where its own levels pointed to a narrower gap. So a place that symmetry doesn't fix is usually taken from those bands, and is only rough.", "The change that spin–orbit coupling makes to the gap is from HSE06 made self-consistent with it.", "In our tests on 16 gaps under 4 eV, HSE06 with the coupling was 0.2 eV narrower than measured on average, and it can be 1 eV narrower in an ionic crystal.", "Coordinates of k are in the reciprocal axes of the conventional cell."], "structure": {"cell": {"a": 9.898, "b": 13.92, "c": 8.588, "beta": 125.17}, "sites": [["Sr", "4a", 0, 0.0012, 0], ["Sr", "4a", 0.1034, 0.2484, 0.2178], ["Sr", "4a", 0.3127, 0.1803, 0.8502], ["La", "4a", 0.0679, 0.4281, 0.8566], ["Sb", "4a", 0.2404, 0.3809, 0.6058], ["Sb", "4a", 0.3189, 0.0602, 0.4861], ["Sb", "4a", 0.428, 0.3103, 0.2265]], "relaxed_in": "r²SCAN+rVV10", "starting_structure": "a guess, made by putting other elements into another crystal's structure, and relaxing or resizing it with learned potentials"}, "values": {"band_gap_eV": 1.12, "gap_type": "indirect", "valence_top_at": "Γ", "conduction_bottom_at": "near k = (0.25, 0.58, −0.58)", "least_direct_gap_eV": 1.25, "least_direct_gap_at": "Γ", "band_gap_with_spin_orbit_eV": 0.92, "least_direct_gap_with_spin_orbit_eV": 1.05}, "ground_state": {"method": "r²SCAN+rVV10", "program": "dft", "energy_above_hull_meV_per_atom": 0, "band_gap_eV": 0.97, "band_gap_with_spin_orbit_eV": 0.81, "magnetic_order": "none"}, "run_times": {"this_property": ["HSE06 single point with band energies (14 atoms, 32 k-points, bands at 1 k-point): 42 s on 32 vCPUs (AMD EPYC).", "HSE06 single point with band energies (14 atoms, 8 k-points, bands at 1 k-point): 32 s on 16 vCPUs (AMD EPYC).", "HSE06+SOC single point with band energies (14 atoms, 8 k-points, bands at 1 k-point): 2.4 min on 32 vCPUs (AMD EPYC).", "Together these used 1.8 vCPU-hours."]}}